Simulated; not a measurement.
{"reaction": "Si(OCH3)3(CH2CH2CH3) + SiF(OH)(OSiH3)2 → Si(OCH3)2(CH2CH2CH3)(OSiF(OSiH3)2) + CH3OH", "site": "SiF(OH)(OSiH3)2 stands for a silanol beside a fluoride. The surface is silica.", "what": "Exchange. It breaks Si–O and H–O, and makes Si–O and H–O.", "about": "In area-selective deposition, unwanted growth often starts at a few sites or flaws of the surface that should stay bare. This is one first reaction at such a site, of a precursor, a fragment of one, an inhibitor, a co-reactant or a by-product. The second reactant is a small molecule that stands for one site of a surface, and its other groups only cap the bonds that would go on into the solid. It's free in the gas, so it lacks the solid's stiffness, crowding and neighbouring sites, and a cap that bends round and binds can set a value or a trend. Each molecule is taken as a monomer, though some dimerise, as many of Al's do. The entropies and rates are those of two free molecules, so they don't give a chance of sticking to a surface. The reaction was listed by rule, so the same pair may react faster in another way, and its molecules may never have been made. A complex may be held by a cap, and needn't be the lowest. Formulas show which atoms were joined at the start, and no multiple bonds.", "method": {"program": "PySCF 2.15.1, in Gaussian basis sets with density fitting. Elements beyond Kr have scalar-relativistic core potentials, and lighter ones no relativity.", "search": "The learned potential OrbMol-v2 searched each molecule's shapes, conformers and spins. It sought the path from random guesses with the bonds half made, and by drawing the free molecules together, and followed each saddle down on both sides. Isomers of one complex are taken to interconvert freely.", "structures": "The lowest few forms of each molecule and the lowest path's saddles were relaxed in ωB97X-D3(BJ), in def2-TZVP with def2-SVP on C and H. So were that path's intermediates, and the reactants' complex and the deepest one where the potential binds them by over 34 kJ/mol, in one whole spin. That functional also gave the harmonic vibrations (by finite differences), the dipoles, the Mayer bond orders and the Hirshfeld charges, whose free atoms are spherical, spin-restricted Hartree–Fock ones.", "energies": "Single points on those structures in def2-TZVPD, with no counterpoise correction. ωB97M-V is the main method, and each molecule has the spin that is lowest in it. Open shells are unrestricted, and so is a singlet saddle, pair's complex or molecule with a partly filled d shell, where ωB97X-D3(BJ) finds that lower. Those states were tested for stability only in that functional, from which the others start. The d⁰ molecules of Cr, Ru and Os were tested too, unless a doubt says otherwise, but are taken as open shells only where all four functionals prefer that by 8 kJ/mol or more, since exact exchange favours it. Other singlet molecules are restricted and untested. r²SCAN has no exact exchange, and usually puts barriers too low. Spin–orbit coupling is left out, but for the levels of free O, OH and halogen atoms, which are from separate first-order PBE0 runs in our DFT code.", "thermal_terms": "Ideal gases at 1 bar, of rigid rotors with unscaled harmonic vibrations, each in one conformer. The entropy of modes under about 100 cm⁻¹ is damped by Grimme's formula. All the methods share these terms.", "rates": "Transition-state theory from the free reactants over each saddle, with Eckart's tunnelling. That is in series with their meeting, as hard spheres 5 Å across, and with the products' parting, by detailed balance with such a meeting (or for a single product, with its falling apart at kT/h). They're forward rates, in the limit of high pressure, with any complex in a steady state. An error of 10 kJ/mol changes one eightfold at 300 °C. The shared entropies' error can be tenfold too, and isn't in the spread."}, "known_errors": ["Against measurements on small molecules, ωB97M-V missed three of our five marks. Its reaction enthalpies are off by 7 kJ/mol on average (8%) in 27 cases with no transition metal, which passed, and by 20 (24%) in 14 with one, which missed. Its 16 rates of abstraction are off threefold on average, which passed. Its 12 other rates are off twentyfold, and their changes between like cases by 106%, which missed. The worst are its only two of transition metals: Ti(NMe2)4 with NH3 is ten million times too slow, for no known reason, and Fe(CO)4 with H2, which changes spin, 20,000 times too fast. Its 20 activation energies are off by 7 kJ/mol (42%), which missed. In that order CCSD(T), which lacks that Ti case, is off by 6%, 16%, elevenfold, eightfold and 21%. Four more cases have no calculated rate. Nearly all the rates are of silanes and germanes, and none is of Mo, W, Ru, Rh or Ir, nor of an exchange between centres, a silylation, an addition to an oxo or a transfer of O.", "In 47 random cases with a rate, most of them small, a separate search from other random starts gave one over ten times higher in 1 (2%), by 300,000 times, and over ten times lower in 2.", "DFT refines only the potential's lowest saddle for a stage, unless that fails. ", "No site's model was checked against a measurement on a surface. So a small difference between two sites may be chance."], "molecules": {"Si(OCH3)3(CH2CH2CH3)": {"spin": "singlet", "reacting_bonds": ["Si–O 1.64 Å, order 1.21"], "charges_e": ["Si +0.51"], "dipole_D": 1.36, "symmetry_number": 1}, "SiF(OH)(OSiH3)2": {"spin": "singlet", "reacting_bonds": ["H–O 0.96 Å, order 0.93"], "dipole_D": 1.27, "symmetry_number": 1}, "Si(OCH3)2(CH2CH2CH3)(OSiF(OSiH3)2)": {"spin": "singlet", "reacting_bonds": ["Si–O 1.64 Å, order 1.12"], "charges_e": ["Si +0.53"], "dipole_D": 3.79, "symmetry_number": 1}, "CH3OH": {"spin": "singlet", "reacting_bonds": ["H–O 0.96 Å, order 0.98"], "dipole_D": 1.78, "symmetry_number": 1}}, "reaction_enthalpy_at_298_K_kJ_mol": {"ωB97M-V": -38.0, "PW6B95-D3(BJ)": -42.8, "PBE0-D3(BJ)": -38.6, "r²SCAN-D4": -35.4, "range": "7.4 kJ/mol, 19% of their mean size", "signs": "agree"}, "of_which_zero_point_kJ_mol": 3.6, "reaction_entropy_at_298_K_J_mol_K": -56.9, "ωB97M-V_reaction_free_energy_at_1_bar_kJ_mol": {"100 °C": -17.1, "200 °C": -11.9, "300 °C": -6.8, "400 °C": -1.7}, "paths": [{"whole_spin": "singlet", "tries": 224, "path": "The lowest found. A lower one may exist.", "stages": [{"saddle_between": "the reactants' complex and the products' complex, by descents on the potential, whose saddle is like this one", "imaginary_mode_cm-1": "806i", "enthalpy_over_the_free_reactants_at_298_K_kJ_mol": {"ωB97M-V": 48.6, "PW6B95-D3(BJ)": 45.1, "PBE0-D3(BJ)": 48.7, "r²SCAN-D4": 45.3, "range": "3.6 kJ/mol, 8% of their mean size", "signs": "agree"}, "of_which_zero_point_kJ_mol": 3.8, "entropy_at_298_K_J_mol_K": -262.7, "parting": ["Si–O 1.81 Å, order 0.80", "H–O 1.27 Å, order 0.35"], "forming": ["Si–O 1.97 Å, order 0.63", "H–O 1.13 Å, order 0.55"], "charge_on_the_first_reactants_atoms_e": 0.16, "structure_Å": "C 0.00 0.00 0.00; H 0.79 0.11 0.76; H -0.96 0.26 0.47; H -0.05 -1.06 -0.29; C 0.28 0.91 -1.20; H -0.51 0.76 -1.96; H 1.23 0.60 -1.67; C 0.35 2.39 -0.82; H 1.17 2.55 -0.10; H -0.58 2.70 -0.33; Si 0.64 3.52 -2.27; O 0.28 5.14 -2.13; C 1.21 6.11 -1.66; H 1.94 5.67 -0.97; H 0.65 6.90 -1.14; H 1.75 6.57 -2.51; O 2.32 3.53 -2.25; C 3.13 4.18 -3.21; H 3.81 3.45 -3.69; H 3.75 4.95 -2.72; H 2.54 4.67 -4.00; O 0.58 2.86 -3.96; C 1.32 1.74 -4.46; H 2.24 1.63 -3.88; H 0.72 0.82 -4.37; H 1.57 1.93 -5.52; O -1.24 3.30 -2.84; H -0.54 2.88 -3.81; Si -2.47 4.32 -2.64; F -3.80 3.57 -3.07; O -2.36 5.64 -3.58; Si -1.24 6.57 -4.32; H -1.93 7.29 -5.42; H -0.15 5.75 -4.91; H -0.67 7.57 -3.39; O -2.64 4.72 -1.08; Si -2.02 5.80 -0.02; H -3.06 6.05 1.02; H -1.70 7.08 -0.70; H -0.81 5.26 0.64"}], "lowest_complexes_found": [{"what": "the products' complex", "enthalpy_over_the_free_reactants_at_298_K_kJ_mol": {"ωB97M-V": -75.3, "PW6B95-D3(BJ)": -74.2, "PBE0-D3(BJ)": -74.5, "r²SCAN-D4": -74.7, "range": "1.1 kJ/mol, 1% of their mean size", "signs": "agree"}, "entropy_at_298_K_J_mol_K": -214.8, "parting": ["Si–O 3.64 Å, order 0.00", "H–O 2.72 Å, order 0.00"], "forming": ["Si–O 1.62 Å, order 1.15", "H–O 0.98 Å, order 0.92"], "charge_on_the_first_reactants_atoms_e": 0.21}, {"what": "the reactants' complex", "enthalpy_over_the_free_reactants_at_298_K_kJ_mol": {"ωB97M-V": -54.2, "PW6B95-D3(BJ)": -53.0, "PBE0-D3(BJ)": -51.5, "r²SCAN-D4": -53.7, "range": "2.7 kJ/mol, 5% of their mean size", "signs": "agree"}, "entropy_at_298_K_J_mol_K": -217.0, "parting": ["Si–O 1.65 Å, order 1.07", "H–O 0.98 Å, order 0.90"], "forming": ["Si–O 3.65 Å, order 0.00", "H–O 1.79 Å, order 0.06"], "charge_on_the_first_reactants_atoms_e": 0.17}]}], "rates": {"°C": [100, 200, 300, 400], "log10_rate_constant_cm3_per_molecule_and_s": {"ωB97M-V": [-26.6, -24.9, -23.8, -22.9], "PW6B95-D3(BJ)": [-26.1, -24.5, -23.4, -22.6], "PBE0-D3(BJ)": [-26.6, -24.9, -23.8, -22.9], "r²SCAN-D4": [-26.2, -24.6, -23.5, -22.6], "range": [0.5, 0.4, 0.4, 0.3]}, "ωB97M-V_log10_chance_per_collision": [-17.0, -15.4, -14.3, -13.4], "ωB97M-V_limited_at_300_°C_by": "a saddle", "ωB97M-V_tunnelling_factor_at_the_highest_saddle": [1.6, 1.3, 1.2, 1.1]}, "run_times": ["search over shapes, conformers and spins, with the learned potential OrbMol-v2, 2 runs (26 to 34 atoms): 118 to 262 s each on 16 vCPUs (AMD EPYC, Intel Xeon).", "ωB97X-D3(BJ) relaxations and vibrations, and single points in four functionals, in PySCF, 2 runs (14 to 26 atoms): 922 to 1,726 s each on 8 vCPUs (AMD EPYC).", "search over shapes, conformers and spins, with the learned potential OrbMol-v2, 2 runs (6 to 14 atoms): 12 to 97 s each on 4 vCPUs (AMD EPYC).", "ωB97X-D3(BJ) relaxations and vibrations, and single points in four functionals, in PySCF (34 atoms): 4,383 s on 32 vCPUs (AMD EPYC).", "ωB97X-D3(BJ) relaxations and vibrations, and single points in four functionals, in PySCF (6 atoms): 31 s on 4 vCPUs (AMD EPYC).", "search for a reaction's path, with the learned potential OrbMol-v2, 2 runs (40 atoms): 1,512 to 2,229 s each on 16 vCPUs (AMD EPYC, Intel Xeon).", "ωB97X-D3(BJ) saddle search and vibrations, and single points in four functionals, in PySCF (40 atoms): 11,783 s on 32 vCPUs (Intel Xeon).", "ωB97X-D3(BJ) relaxation of a complex, its vibrations, and single points in four functionals, in PySCF, 2 runs (40 atoms): 10,123 to 12,014 s each on 32 vCPUs (AMD EPYC)."]}